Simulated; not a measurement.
{"formula": "La4Te3S4", "space_group": "C2/m", "property": "phonon spectrum", "method": {"name": "harmonic phonons by finite displacements in r²SCAN+rVV10", "program": "Our DFT code for the forces and phonopy 4.13 for the interpolation, with our own scripts for the force constants and sums", "known_error": "In our tests of r²SCAN, 11 of 136 crystals with a measured structure had an imaginary mode, and in 7 crystals whose lowest mode was at 20i to 73i cm⁻¹, VASP's lay within 9 cm⁻¹ of it."}, "notes": ["The LO–TO splitting is from Born charges and ε∞ found by perturbation theory in our DFT code with r²SCAN.", "The optical frequencies at Γ are without the shift of the longitudinal modes.", "The zone's boundary is listed only where a wave doubles the cell.", "A negative frequency is an imaginary one.", "Wavevectors q are in the reciprocal axes of the conventional cell. After ≡ comes the shortest equivalent one.", "The values leave out spin–orbit coupling.", "The remaining notes are on the crystal's structure and ground state.", "The gap in r²SCAN+rVV10 is typically 20 to 30% too narrow, by our tests."], "caution": "Some of these results are doubtful; see the notes after them.", "values": {"has_imaginary_modes": null, "highest_frequency_cm-1": 304, "optical_frequencies_at_gamma_cm-1": [5, 62, 69, 72, 75, 78, 83, 85, 87, 91, 94, 96, 125, 125, 146, 151, 155, 180, 188, 193, 196, 200, 204, 205, 231, 234, 236, 279, 298, 300], "highest_longitudinal_frequency_at_gamma_cm-1": 301, "frequencies_at_zone_boundary_cm-1": {"q = (1/2, 1/2, 1/2)": [-3, 34, 47, 58, 61, 67, 73, 74, 76, 78, 80, 84, 85, 87, 110, 123, 132, 140, 145, 150, 179, 195, 202, 210, 213, 218, 219, 242, 247, 257, 257, 291, 304], "q = (1, 0, 0) ≡ (0, 1, 0)": [5, 26, 48, 53, 55, 69, 72, 75, 76, 79, 86, 89, 93, 96, 96, 99, 127, 149, 156, 161, 180, 188, 195, 196, 200, 202, 205, 234, 236, 277, 279, 298, 300], "q = (1, 0, 1/2) ≡ (0, 1, 1/2)": [23, 42, 56, 57, 58, 61, 64, 66, 69, 78, 82, 89, 107, 110, 112, 120, 131, 135, 137, 141, 178, 187, 201, 201, 210, 210, 222, 224, 229, 280, 283, 290, 295], "q = (1/2, 1/2, 0)": [24, 43, 45, 52, 61, 64, 70, 72, 76, 77, 83, 90, 99, 109, 109, 126, 127, 128, 136, 146, 177, 193, 194, 207, 208, 214, 216, 225, 226, 282, 289, 292, 295], "q = (0, 0, 1/2)": [24, 38, 51, 52, 54, 61, 71, 74, 84, 85, 86, 93, 94, 104, 105, 122, 123, 130, 137, 147, 177, 187, 202, 206, 208, 214, 214, 224, 227, 287, 289, 291, 298]}, "dispersion_cm-1": {"(ζ, 0, 0)": {"ζ = 0": [0, 0, 0, 15, 62, 69, 74, 75, 78, 85, 87, 89, 91, 94, 96, 125, 127, 146, 151, 155, 180, 188, 193, 199, 200, 205, 216, 231, 236, 279, 284, 298, 300], "ζ = 1/2*": [24, 41, 49, 53, 62, 65, 66, 71, 75, 78, 85, 91, 96, 110, 112, 121, 125, 130, 139, 145, 177, 193, 195, 206, 209, 211, 217, 225, 226, 281, 290, 292, 295], "ζ = 1": [5, 26, 48, 53, 55, 69, 72, 75, 76, 79, 86, 89, 93, 96, 96, 99, 127, 149, 156, 161, 180, 188, 195, 196, 200, 202, 205, 234, 236, 277, 279, 298, 300]}, "(0, ζ, 0)": {"ζ = 0": [0, 0, 0, 5, 62, 69, 72, 75, 79, 83, 87, 91, 91, 94, 96, 125, 138, 146, 151, 155, 180, 188, 194, 196, 200, 204, 205, 234, 236, 276, 279, 298, 300], "ζ = 1/2*": [5, 16, 29, 44, 55, 69, 69, 76, 79, 80, 89, 91, 92, 94, 94, 119, 126, 150, 155, 157, 180, 188, 194, 196, 200, 204, 204, 233, 236, 276, 279, 298, 300], "ζ = 1": [5, 26, 48, 53, 55, 69, 72, 75, 76, 79, 86, 89, 93, 96, 96, 99, 127, 149, 156, 161, 180, 188, 195, 196, 200, 202, 205, 234, 236, 277, 279, 298, 300]}, "(0, 0, ζ)": {"ζ = 0": [0, 0, 0, 14, 62, 69, 74, 75, 78, 85, 87, 89, 91, 94, 96, 125, 127, 146, 151, 155, 180, 188, 193, 199, 200, 205, 216, 231, 236, 279, 283, 299, 300], "ζ = 1/4*": [19, 25, 25, 43, 65, 70, 72, 73, 74, 80, 88, 89, 93, 98, 101, 121, 126, 142, 143, 152, 178, 187, 198, 202, 206, 209, 215, 224, 235, 282, 286, 297, 299], "ζ = 1/2": [24, 38, 51, 52, 54, 61, 71, 74, 84, 85, 86, 93, 94, 104, 105, 122, 123, 130, 137, 147, 177, 187, 202, 206, 208, 214, 214, 224, 227, 287, 289, 291, 298]}}, "density_of_states": {"bin_width_cm-1": 20, "percent_of_modes": [2, 4, 7, 16, 12, 5, 7, 7, 3, 5, 12, 6, 2, 3, 7, 2], "percent_imaginary": "<0.1"}, "mean_frequency_cm-1": null, "zero_point_energy_meV_per_atom": null, "vibrational_entropy_J_per_K_mol_atoms": null, "isochoric_heat_capacity_J_per_K_mol_atoms": null}, "structure": {"cell": {"a": 7.026, "b": 14.578, "c": 7.009, "beta": 100.59}, "sites": [["La", "8j", 0.2425, 0.3416, 0.7464], ["Te", "2a", 0, 0, 0], ["Te", "4i", 0.3696, 0, 0.6298], ["S", "4g", 0, 0.2759, 0], ["S", "4h", 0, 0.2184, 0.5]], "relaxed_in": "r²SCAN+rVV10", "starting_structure": "a guess, made by putting other elements into another crystal's structure, and relaxing or resizing it with learned potentials"}, "ground_state": {"method": "r²SCAN+rVV10", "program": "our DFT code", "energy_above_hull_meV_per_atom": 28, "magnetic_order": "none"}, "notes_on_the_results": {"notes": ["The force constants are from frozen waves at 6 distinct wavevectors, on a superlattice that is at least 14 Å across. One more wave was calculated, where the interpolation was imaginary.", "It isn't settled whether any mode is imaginary. The lowest calculated mode is 3i cm⁻¹ at q = (1/2, 1/2, 1/2). That mode's stiffness is within the calculation's noise of zero. It has 99% of its kinetic energy on Te. Te moves furthest.", "The sums over the modes don't count as values, since they need every mode to be real, which is in doubt. With every imaginary mode taken as a real one of the same size, the sums over the zone give a mean frequency of 144 cm⁻¹, a zero-point energy of 26.7 meV per atom, and at 298 K an entropy of 39.7 and a heat capacity of 23.7 J/(K·mol of atoms). The lowest gap in the spectrum runs from 161 to 177 cm⁻¹.", "The dispersion's lines are in the reciprocal axes of the conventional cell, and run from Γ up to the wave that doubles the primitive cell. A point with * is interpolated, which is least sure for the lowest branches, and can make a real mode imaginary. At ζ = 0 the longitudinal modes have their shift for that direction. Here the interpolation may well make the lowest modes too soft."]}, "run_times": {"this_property": ["Our DFT code, r²SCAN+rVV10 single point, 2 runs (11 atoms): 25 s (90 k-points) and 31 s (96 k-points) on 4 vCPUs (AMD EPYC).", "Our DFT code, r²SCAN+rVV10 single point, 107 runs: from 14 s (11 atoms, 96 k-points) to 62 s (22 atoms, 48 k-points) on 16 vCPUs, summing to 56 min.", "Our DFT code, r²SCAN DFPT permittivity and Born charges with their ground state (11 atoms, 45 k-points, further k-points of its own for the field's response): 39 s on 16 vCPUs (AMD EPYC).", "phonopy, phonon spectrum and thermal properties from given force constants (11 atoms): 8 s on 4 vCPUs (Intel Xeon).", "phonopy, phonon density of states from given force constants (11 atoms): 3 s on 4 vCPUs (AMD EPYC).", "phonopy, phonon dispersion from given force constants (11 atoms): 2 s on 4 vCPUs (AMD EPYC).", "Together these used 15 vCPU-hours."]}}